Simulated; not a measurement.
{"series": "Reactions with HCl in the gas: protolysis, by its H–Cl, at a precursor's Br", "what_changes": "the precursor, which may be a fragment of one or the product of its earlier exchanges, and may never have been made", "about": "These values are gathered from the members' own records, and the series may have further members that aren't given here. A pair of members is compared in the methods that have both. The methods disagree on it if two put it in opposite orders, each by more than any stated margin, and it's otherwise too close to tell if one is within that margin. Signs are counted likewise. A percentage is null where the mean size is within the margin. Agreement between methods doesn't show that they're right.", "quantities": [{"quantity": "the reaction's enthalpy at 298 K, in kJ/mol", "methods_and_checks": ["Single points in def2-TZVPD in PySCF, on ωB97X-D3(BJ) structures (or in a few cases ωB97X-V's) that the learned potential OrbMol-v2 proposed, with harmonic thermal terms. Each is one reaction of free molecules in the gas, which was listed by rule, and the pair may react faster in another way. Against measurements on small molecules, ωB97M-V missed three of our five marks. Its reaction enthalpies are off by 7 kJ/mol on average (8%) in 27 cases with no transition metal, which passed, and by 20 (24%) in 14 with one, which missed. Its 16 rates of abstraction are off threefold on average, which passed. Its 12 other rates are off twentyfold, and their changes between like cases by 106%, which missed. The worst are its only two of transition metals: Ti(NMe2)4 with NH3 is ten million times too slow, for no known reason, and Fe(CO)4 with H2, which changes spin, 20,000 times too fast. Its 20 activation energies are off by 7 kJ/mol (42%), which missed. In that order CCSD(T), which lacks that Ti case, is off by 6%, 16%, elevenfold, eightfold and 21%. Four more cases have no calculated rate. Nearly all the rates are of silanes and germanes, and none is of Mo, W, Ru, Rh or Ir, nor of an exchange between centres, a silylation, an addition to an oxo or a transfer of O."], "members": [{"member": "BBr2Cl + HCl → BBrCl2 + HBr", "ωB97M-V": -12.3, "PW6B95-D3(BJ)": -11.4, "PBE0-D3(BJ)": -10.5, "r²SCAN-D4": -11.8}, {"member": "BBr3 + HCl → BBr2Cl + HBr", "ωB97M-V": -12.1, "PW6B95-D3(BJ)": -11.1, "PBE0-D3(BJ)": -10.3, "r²SCAN-D4": -11.6}, {"member": "MoBr4 + HCl → MoBr3Cl + HBr (MoBr4 as a triplet) (MoBr3Cl as a triplet)", "note": "Its own record has doubts.", "ωB97M-V": 5.7, "PW6B95-D3(BJ)": 8.5, "PBE0-D3(BJ)": 8.3, "r²SCAN-D4": 6.1}, {"member": "MoO2Br2 + HCl → MoO2BrCl + HBr", "ωB97M-V": 3.7, "PW6B95-D3(BJ)": 5.8, "PBE0-D3(BJ)": 5.7, "r²SCAN-D4": 3.6}, {"member": "NbBr5 + HCl → NbBr4Cl + HBr", "ωB97M-V": -1.9, "PW6B95-D3(BJ)": 1.9, "PBE0-D3(BJ)": 1.7, "r²SCAN-D4": -1.5}, {"member": "ScBr2Cl + HCl → ScBrCl2 + HBr", "ωB97M-V": -0.1, "PW6B95-D3(BJ)": 1.1, "PBE0-D3(BJ)": 1.7, "r²SCAN-D4": 0.4}, {"member": "ScBr3 + HCl → ScBr2Cl + HBr", "ωB97M-V": -0.3, "PW6B95-D3(BJ)": 1.1, "PBE0-D3(BJ)": 1.6, "r²SCAN-D4": 0.3}, {"member": "SiBr2Cl2 + HCl → SiBrCl3 + HBr", "ωB97M-V": -7.3, "PW6B95-D3(BJ)": -5.9, "PBE0-D3(BJ)": -4.9, "r²SCAN-D4": -7.6}, {"member": "SiBr3Cl + HCl → SiBr2Cl2 + HBr", "ωB97M-V": -6.9, "PW6B95-D3(BJ)": -5.4, "PBE0-D3(BJ)": -4.5, "r²SCAN-D4": -7.1}, {"member": "SiBr4 + HCl → SiBr3Cl + HBr", "ωB97M-V": -6.5, "PW6B95-D3(BJ)": -4.9, "PBE0-D3(BJ)": -4.0, "r²SCAN-D4": -6.7}, {"member": "TaBr2Cl3 + HCl → TaBrCl4 + HBr", "ωB97M-V": -3.4, "PW6B95-D3(BJ)": -0.6, "PBE0-D3(BJ)": -0.7, "r²SCAN-D4": -3.4}, {"member": "TaBr3Cl2 + HCl → TaBr2Cl3 + HBr", "ωB97M-V": -3.2, "PW6B95-D3(BJ)": -0.3, "PBE0-D3(BJ)": -0.5, "r²SCAN-D4": -3.2}, {"member": "TaBr4Cl + HCl → TaBr3Cl2 + HBr", "ωB97M-V": -5.2, "PW6B95-D3(BJ)": -1.8, "PBE0-D3(BJ)": -1.8, "r²SCAN-D4": -4.9}, {"member": "TaBr5 + HCl → TaBr4Cl + HBr", "ωB97M-V": -4.8, "PW6B95-D3(BJ)": -1.3, "PBE0-D3(BJ)": -1.4, "r²SCAN-D4": -4.6}, {"member": "TiBr2Cl2 + HCl → TiBrCl3 + HBr", "ωB97M-V": -1.3, "PW6B95-D3(BJ)": 1.4, "PBE0-D3(BJ)": 1.3, "r²SCAN-D4": -0.1}, {"member": "TiBr3Cl + HCl → TiBr2Cl2 + HBr", "ωB97M-V": -1.2, "PW6B95-D3(BJ)": 1.6, "PBE0-D3(BJ)": 1.4, "r²SCAN-D4": -0.1}, {"member": "TiBr4 + HCl → TiBr3Cl + HBr", "ωB97M-V": -1.2, "PW6B95-D3(BJ)": 1.7, "PBE0-D3(BJ)": 1.4, "r²SCAN-D4": -0.2}, {"member": "WBr2Cl3 + HCl → WBrCl4 + HBr", "note": "Its own record has doubts.", "ωB97M-V": 0.9, "PW6B95-D3(BJ)": 3.6, "PBE0-D3(BJ)": 3.4, "r²SCAN-D4": 0.3}, {"member": "WBr3Cl2 + HCl → WBr2Cl3 + HBr", "note": "Its own record has doubts.", "ωB97M-V": 0.7, "PW6B95-D3(BJ)": 3.9, "PBE0-D3(BJ)": 3.8, "r²SCAN-D4": 0.9}, {"member": "WBr4Cl + HCl → WBr3Cl2 + HBr", "note": "Its own record has doubts.", "ωB97M-V": 1.1, "PW6B95-D3(BJ)": 4.4, "PBE0-D3(BJ)": 4.2, "r²SCAN-D4": 1.1}, {"member": "WBr5 + HCl → WBr4Cl + HBr", "note": "Its own record has doubts.", "ωB97M-V": -1.4, "PW6B95-D3(BJ)": 2.1, "PBE0-D3(BJ)": 1.7, "r²SCAN-D4": -1.4}], "agreement": {"margin": 4.0, "all methods": {"on_each_member's_sign": {"agree": 5, "disagree": 0, "too_close_to_tell": 16}, "on_each_pair's_order": {"agree": 101, "disagree": 0, "too_close_to_tell": 109}}, "PW6B95-D3(BJ) against ωB97M-V": {"on_each_member's_sign": {"agree": 6, "disagree": 0, "too_close_to_tell": 15}, "on_each_pair's_order": {"agree": 106, "disagree": 0, "too_close_to_tell": 104}, "mean_difference": 2.45, "mean_absolute_difference_as_percent_of_the_mean_size": null, "mean_absolute_difference_in_changes_between_members_as_percent_of_their_mean_size": 20.6}, "PBE0-D3(BJ) against ωB97M-V": {"on_each_member's_sign": {"agree": 5, "disagree": 0, "too_close_to_tell": 16}, "on_each_pair's_order": {"agree": 106, "disagree": 0, "too_close_to_tell": 104}, "mean_difference": 2.6, "mean_absolute_difference_as_percent_of_the_mean_size": null, "mean_absolute_difference_in_changes_between_members_as_percent_of_their_mean_size": 12.1}, "r²SCAN-D4 against ωB97M-V": {"on_each_member's_sign": {"agree": 8, "disagree": 0, "too_close_to_tell": 13}, "on_each_pair's_order": {"agree": 107, "disagree": 0, "too_close_to_tell": 103}, "mean_difference": 0.262, "mean_absolute_difference_as_percent_of_the_mean_size": null, "mean_absolute_difference_in_changes_between_members_as_percent_of_their_mean_size": 10.3}}}, {"quantity": "the enthalpy of the fastest path's highest saddle over the free reactants at 298 K, in kJ/mol", "methods_and_checks": ["Single points in def2-TZVPD in PySCF, on ωB97X-D3(BJ) structures (or in a few cases ωB97X-V's) that the learned potential OrbMol-v2 proposed, with harmonic thermal terms. Each is one reaction of free molecules in the gas, which was listed by rule, and the pair may react faster in another way. Against measurements on small molecules, ωB97M-V missed three of our five marks. Its reaction enthalpies are off by 7 kJ/mol on average (8%) in 27 cases with no transition metal, which passed, and by 20 (24%) in 14 with one, which missed. Its 16 rates of abstraction are off threefold on average, which passed. Its 12 other rates are off twentyfold, and their changes between like cases by 106%, which missed. The worst are its only two of transition metals: Ti(NMe2)4 with NH3 is ten million times too slow, for no known reason, and Fe(CO)4 with H2, which changes spin, 20,000 times too fast. Its 20 activation energies are off by 7 kJ/mol (42%), which missed. In that order CCSD(T), which lacks that Ti case, is off by 6%, 16%, elevenfold, eightfold and 21%. Four more cases have no calculated rate. Nearly all the rates are of silanes and germanes, and none is of Mo, W, Ru, Rh or Ir, nor of an exchange between centres, a silylation, an addition to an oxo or a transfer of O."], "members": [{"member": "BBr2Cl + HCl → BBrCl2 + HBr", "ωB97M-V": 83.5, "PW6B95-D3(BJ)": 79.6, "PBE0-D3(BJ)": 65.5, "r²SCAN-D4": 65.1}, {"member": "BBr3 + HCl → BBr2Cl + HBr", "ωB97M-V": 83.0, "PW6B95-D3(BJ)": 79.8, "PBE0-D3(BJ)": 65.6, "r²SCAN-D4": 66.1}, {"member": "MoBr4 + HCl → MoBr3Cl + HBr (MoBr4 as a triplet) (MoBr3Cl as a triplet)", "note": "Its own record has doubts.", "ωB97M-V": 57.8, "PW6B95-D3(BJ)": 57.5, "PBE0-D3(BJ)": 54.5, "r²SCAN-D4": 57.9}, {"member": "MoO2Br2 + HCl → MoO2BrCl + HBr", "ωB97M-V": 57.3, "PW6B95-D3(BJ)": 54.7, "PBE0-D3(BJ)": 45.0, "r²SCAN-D4": 41.5}, {"member": "NbBr5 + HCl → NbBr4Cl + HBr", "ωB97M-V": 21.1, "PW6B95-D3(BJ)": 15.5, "PBE0-D3(BJ)": 9.6, "r²SCAN-D4": 7.1}, {"member": "SiBr2Cl2 + HCl → SiBrCl3 + HBr", "ωB97M-V": 163.7, "PW6B95-D3(BJ)": 155.0, "PBE0-D3(BJ)": 145.9, "r²SCAN-D4": 144.7}, {"member": "SiBr3Cl + HCl → SiBr2Cl2 + HBr", "ωB97M-V": 163.2, "PW6B95-D3(BJ)": 154.2, "PBE0-D3(BJ)": 145.3, "r²SCAN-D4": 144.5}, {"member": "SiBr4 + HCl → SiBr3Cl + HBr", "ωB97M-V": 164.8, "PW6B95-D3(BJ)": 155.7, "PBE0-D3(BJ)": 146.7, "r²SCAN-D4": 146.2}, {"member": "TaBr2Cl3 + HCl → TaBrCl4 + HBr", "ωB97M-V": 15.6, "PW6B95-D3(BJ)": 12.3, "PBE0-D3(BJ)": 4.7, "r²SCAN-D4": 1.3}, {"member": "TaBr3Cl2 + HCl → TaBr2Cl3 + HBr", "ωB97M-V": 16.5, "PW6B95-D3(BJ)": 12.4, "PBE0-D3(BJ)": 4.9, "r²SCAN-D4": 1.6}, {"member": "TaBr4Cl + HCl → TaBr3Cl2 + HBr", "ωB97M-V": 16.5, "PW6B95-D3(BJ)": 12.0, "PBE0-D3(BJ)": 5.0, "r²SCAN-D4": 2.2}, {"member": "TaBr5 + HCl → TaBr4Cl + HBr", "ωB97M-V": 16.6, "PW6B95-D3(BJ)": 11.9, "PBE0-D3(BJ)": 5.2, "r²SCAN-D4": 2.7}, {"member": "TiBr2Cl2 + HCl → TiBrCl3 + HBr", "ωB97M-V": 59.2, "PW6B95-D3(BJ)": 51.8, "PBE0-D3(BJ)": 42.3, "r²SCAN-D4": 38.8}, {"member": "TiBr3Cl + HCl → TiBr2Cl2 + HBr", "ωB97M-V": 59.7, "PW6B95-D3(BJ)": 51.9, "PBE0-D3(BJ)": 42.6, "r²SCAN-D4": 39.5}, {"member": "TiBr4 + HCl → TiBr3Cl + HBr", "ωB97M-V": 59.8, "PW6B95-D3(BJ)": 51.4, "PBE0-D3(BJ)": 42.4, "r²SCAN-D4": 39.7}, {"member": "WBr2Cl3 + HCl → WBrCl4 + HBr", "note": "Its own record has doubts.", "ωB97M-V": 13.3, "PW6B95-D3(BJ)": 8.3, "PBE0-D3(BJ)": 0.2, "r²SCAN-D4": -3.9}, {"member": "WBr3Cl2 + HCl → WBr2Cl3 + HBr", "note": "Its own record has doubts.", "ωB97M-V": 12.1, "PW6B95-D3(BJ)": 6.9, "PBE0-D3(BJ)": -0.7, "r²SCAN-D4": -4.8}], "agreement": {"margin": 4.0, "all methods": {"on_each_member's_sign": {"agree": 11, "disagree": 1, "too_close_to_tell": 5}, "on_each_pair's_order": {"agree": 106, "disagree": 0, "too_close_to_tell": 30}}, "PW6B95-D3(BJ) against ωB97M-V": {"on_each_member's_sign": {"agree": 17, "disagree": 0}, "on_each_pair's_order": {"agree": 106, "disagree": 0, "too_close_to_tell": 30}, "mean_difference": -5.46, "mean_absolute_difference_as_percent_of_the_mean_size": 8.7, "mean_absolute_difference_in_changes_between_members_as_percent_of_their_mean_size": 5.1}, "PBE0-D3(BJ) against ωB97M-V": {"on_each_member's_sign": {"agree": 15, "disagree": 0, "too_close_to_tell": 2}, "on_each_pair's_order": {"agree": 110, "disagree": 0, "too_close_to_tell": 26}, "mean_difference": -14.1, "mean_absolute_difference_as_percent_of_the_mean_size": 22.5, "mean_absolute_difference_in_changes_between_members_as_percent_of_their_mean_size": 7.4}, "r²SCAN-D4 against ωB97M-V": {"on_each_member's_sign": {"agree": 11, "disagree": 1, "too_close_to_tell": 5}, "on_each_pair's_order": {"agree": 110, "disagree": 0, "too_close_to_tell": 26}, "mean_difference": -16.1, "mean_absolute_difference_as_percent_of_the_mean_size": 25.7, "mean_absolute_difference_in_changes_between_members_as_percent_of_their_mean_size": 7.6}}}]}